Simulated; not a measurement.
{"series": "Adsorption of single atoms on Co(0001), with a full layer of H in fcc hollows", "what_changes": "the element", "about": "These values are gathered from the members' own records, and the series may have further members that aren't given here. A pair of members is compared in the methods that have both. The methods disagree on it if two put it in opposite orders, each by more than any stated margin, and it's otherwise too close to tell if one is within that margin. Signs are counted likewise. A percentage is null where the mean size is within the margin. Agreement between methods doesn't show that they're right.", "quantities": [{"quantity": "adsorption energy, in eV", "methods_and_checks": ["Plane-wave PAW DFT, with one adsorbate in a periodic slab's cell. A learned potential proposed the poses, r²SCAN+rVV10 relaxed the best, and the other functionals took its lowest structure, which they relaxed again on metals and left as it was elsewhere, so another form may be lower in them. Each value is for the lowest structure found in which the adsorbate stays whole, counted from the clean slab and the free adsorbate, and is negative for binding. A member that reacted in every start, or in effect in its lowest structure, is missing. Reactions weren't searched for and no barrier was calculated, so a member with no remark on a lower product may be only metastable too. Members can also differ in their cell, as each one's coverage shows, and unlike surfaces in their slab's thickness and in how fully they're ended."], "members": [{"member": "H", "note": "1.2 per nm²; H bonded to the surface's Co at 1.72 Å; its class is unchecked against measurements", "r²SCAN+rVV10": -1.96, "rev-vdW-DF2": -2.15, "vdW-DF2": -1.8, "RPBE": -1.87}, {"member": "N", "note": "1.2 per nm²; N bonded to the surface's Co at 1.77 Å; the search also met a lower product of a reaction, at -4.75 eV in r²SCAN+rVV10; its class is unchecked against measurements", "r²SCAN+rVV10": -3.43, "rev-vdW-DF2": -4.18, "vdW-DF2": -3.62, "RPBE": -3.63}, {"member": "O", "note": "1.2 per nm²; O bonded to the surface's Co at 1.85 Å; the search also met a lower product of a reaction, at -5.04 eV in r²SCAN+rVV10; its class is unchecked against measurements", "r²SCAN+rVV10": -4.01, "rev-vdW-DF2": -4.46, "vdW-DF2": -3.85, "RPBE": -3.8}, {"member": "F", "note": "1.2 per nm²; F bonded to the surface's Co at 2.06 Å; the search also met a lower product of a reaction, at -3.60 eV in r²SCAN+rVV10; its class is unchecked against measurements", "r²SCAN+rVV10": -3.33, "rev-vdW-DF2": -3.21, "vdW-DF2": -2.97, "RPBE": -2.78}, {"member": "Cl", "note": "1.2 per nm²; Cl bonded to the surface's Co at 2.40 Å; its class is unchecked against measurements", "r²SCAN+rVV10": -2.56, "rev-vdW-DF2": -2.42, "vdW-DF2": -1.86, "RPBE": -1.94}], "agreement": {"margin": 0.05, "all methods": {"on_each_member's_sign": {"agree": 5, "disagree": 0}, "on_each_pair's_order": {"agree": 10, "disagree": 0}}, "rev-vdW-DF2 against r²SCAN+rVV10": {"on_each_member's_sign": {"agree": 5, "disagree": 0}, "on_each_pair's_order": {"agree": 10, "disagree": 0}, "mean_difference": -0.226, "mean_absolute_difference_as_percent_of_the_mean_size": 10.8, "mean_absolute_difference_in_changes_between_members_as_percent_of_their_mean_size": 47.3}, "vdW-DF2 against r²SCAN+rVV10": {"on_each_member's_sign": {"agree": 5, "disagree": 0}, "on_each_pair's_order": {"agree": 10, "disagree": 0}, "mean_difference": 0.238, "mean_absolute_difference_as_percent_of_the_mean_size": 10.3, "mean_absolute_difference_in_changes_between_members_as_percent_of_their_mean_size": 39.8}, "RPBE against r²SCAN+rVV10": {"on_each_member's_sign": {"agree": 5, "disagree": 0}, "on_each_pair's_order": {"agree": 10, "disagree": 0}, "mean_difference": 0.254, "mean_absolute_difference_as_percent_of_the_mean_size": 10.9, "mean_absolute_difference_in_changes_between_members_as_percent_of_their_mean_size": 42.3}}}]}